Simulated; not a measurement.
{"formula": "Fr2HfTe3O12", "space_group": "R-3m", "property": "band gap", "method": {"name": "HSE06, without phonons or spin–orbit coupling, but for the values that name the coupling", "program": "dft", "known_error": "In our tests on 150 semiconductors to which it gave 1 to 4 eV, HSE06 missed the measured gap by 0.3 eV on average, and was up to about 1 eV too narrow in ionic ones."}, "notes": ["HSE06's band edges were sought on its k-mesh, at points where the ground state's bands lie at or near their edges, and where its own levels pointed to a narrower gap. So a place that symmetry doesn't fix is usually taken from those bands, and is only rough.", "The change that spin–orbit coupling makes to the gap is from HSE06 made self-consistent with it.", "Coordinates of k are in the reciprocal axes of the conventional cell.", "The remaining notes are on the crystal's structure and ground state.", "Nearly all the compounds of Fr from which the hull is built are copies of like elements' compounds, so a missing competing phase is likelier than usual."], "values": {"band_gap_eV": 3.32, "gap_type": "indirect", "valence_top_at": "near k = (0.2, 0, 1.4)", "conduction_bottom_at": "Γ", "least_direct_gap_eV": 3.81, "least_direct_gap_at": "Γ", "band_gap_with_spin_orbit_eV": 3.32, "least_direct_gap_with_spin_orbit_eV": 3.73}, "structure": {"cell": {"a": 7.273, "c": 18.223}, "sites": [["Fr", "6c", 0, 0, 0.3736], ["Hf", "3a", 0, 0, 0], ["Te", "9d", 0.5, 0, 0.5], ["O", "18h", 0.1299, 0.8701, 0.1882], ["O", "18h", 0.1324, 0.8676, 0.9333]], "relaxed_in": "r²SCAN", "starting_structure": "a guess, made by putting other elements into another crystal's structure, with its cell estimated from like compounds, by learned potentials and a fit to DFT's volumes"}, "ground_state": {"method": "r²SCAN", "program": "dft", "energy_above_hull_meV_per_atom": 0, "band_gap_eV": 2.29, "band_gap_with_spin_orbit_eV": 2.29, "magnetic_order": "none"}, "run_times": {"this_property": ["HSE06 single point with band energies (18 atoms, 50 k-points, bands at 3 k-points): 36 s on 32 vCPUs (Intel Xeon).", "HSE06 single point with band energies (18 atoms, 16 k-points, bands at 1 k-point): 14 s on 16 vCPUs (Intel Xeon).", "HSE06+SOC single point with band energies (18 atoms, 16 k-points, bands at 1 k-point): 4.9 min on 32 vCPUs (Intel Xeon).", "Together these used 3.0 vCPU-hours."]}}